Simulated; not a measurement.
{"series": "Adsorption of the metal carbonyls on β-Si₃N₄(0001) with 6.0 NH₂ and 6.0 NH per nm²", "what_changes": "the metal", "about": "These values are gathered from the members' own records, and the series may have further members that aren't given here. A pair of members is compared in the methods that have both. The methods disagree on it if two put it in opposite orders, each by more than any stated margin, and it's otherwise too close to tell if one is within that margin. Signs are counted likewise. A percentage is null where the mean size is within the margin. Agreement between methods doesn't show that they're right.", "quantities": [{"quantity": "adsorption energy, in eV", "methods_and_checks": ["Plane-wave PAW DFT, with one adsorbate in a periodic slab's cell. A learned potential proposed the poses, r²SCAN+rVV10 relaxed the best, and the other functionals took its lowest structure, which they relaxed again on metals and left as it was elsewhere, so another form may be lower in them. Each value is for the lowest structure found in which the adsorbate stays whole, counted from the clean slab and the free adsorbate, and is negative for binding. A member that reacted in every start, or in effect in its lowest structure, is missing. Reactions weren't searched for and no barrier was calculated, so a member with no remark on a lower product may be only metastable too. Members can also differ in their cell, as each one's coverage shows, and unlike surfaces in their slab's thickness and in how fully they're ended."], "members": [{"member": "Cr(CO)6", "note": "0.7 per nm²; no bond to the surface; its class is unchecked against measurements", "r²SCAN+rVV10": -0.43, "rev-vdW-DF2": -0.33, "RPBE-D3": -0.43, "HSE06-D3": -0.48, "ωB97M-V": -0.45}, {"member": "Mo(CO)6", "note": "0.7 per nm²; no bond to the surface; its class is unchecked against measurements", "r²SCAN+rVV10": -0.43, "rev-vdW-DF2": -0.33, "RPBE-D3": -0.42, "HSE06-D3": -0.49, "ωB97M-V": -0.44}, {"member": "W(CO)6", "note": "0.7 per nm²; no bond to the surface; the search also met a lower product of a reaction, at -0.48 eV in r²SCAN+rVV10; its class is unchecked against measurements", "r²SCAN+rVV10": -0.43, "rev-vdW-DF2": -0.33, "RPBE-D3": -0.43, "HSE06-D3": -0.5, "ωB97M-V": -0.45}], "agreement": {"margin": 0.05, "all methods": {"on_each_member's_sign": {"agree": 3, "disagree": 0}, "on_each_pair's_order": {"agree": 0, "disagree": 0, "too_close_to_tell": 3}}, "rev-vdW-DF2 against r²SCAN+rVV10": {"on_each_member's_sign": {"agree": 3, "disagree": 0}, "on_each_pair's_order": {"agree": 0, "disagree": 0, "too_close_to_tell": 3}, "mean_difference": 0.1, "mean_absolute_difference_as_percent_of_the_mean_size": 23.3, "mean_absolute_difference_in_changes_between_members_as_percent_of_their_mean_size": null}, "RPBE-D3 against r²SCAN+rVV10": {"on_each_member's_sign": {"agree": 3, "disagree": 0}, "on_each_pair's_order": {"agree": 0, "disagree": 0, "too_close_to_tell": 3}, "mean_difference": 0.00333, "mean_absolute_difference_as_percent_of_the_mean_size": 0.8, "mean_absolute_difference_in_changes_between_members_as_percent_of_their_mean_size": null}, "HSE06-D3 against r²SCAN+rVV10": {"on_each_member's_sign": {"agree": 3, "disagree": 0}, "on_each_pair's_order": {"agree": 0, "disagree": 0, "too_close_to_tell": 3}, "mean_difference": -0.06, "mean_absolute_difference_as_percent_of_the_mean_size": 14.0, "mean_absolute_difference_in_changes_between_members_as_percent_of_their_mean_size": null}, "ωB97M-V against r²SCAN+rVV10": {"on_each_member's_sign": {"agree": 3, "disagree": 0}, "on_each_pair's_order": {"agree": 0, "disagree": 0, "too_close_to_tell": 3}, "mean_difference": -0.0167, "mean_absolute_difference_as_percent_of_the_mean_size": 3.9, "mean_absolute_difference_in_changes_between_members_as_percent_of_their_mean_size": null}}}]}